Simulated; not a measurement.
{"formula": "FrLi(NH2)2", "space_group": "P6_222", "property": "Bader charges", "method": {"name": "r²SCAN, with Bader's analysis of the density", "program": "our DFT code", "known_error": "In our tests on over 100 crystals, our DFT code's and VASP's mean charges of an element differed by 0.01 e in the median, and by about 0.3 e at most, in perchlorates, where our DFT code's match a calculation with all the electrons."}, "notes": ["A Bader charge is not an oxidation state: in a salt it's usually smaller, and in an alloy it also counts how the atoms share the space.", "Our own script averages the atoms' charges, and gives any maximum of the density on a bond between two like atoms of a non-metal or metalloid to those atoms.", "The values leave out spin–orbit coupling.", "The remaining notes are on the crystal's structure and ground state.", "Nearly all the compounds of Fr from which the hull is built are copies of like elements' compounds, so a missing competing phase is likelier than usual.", "The gap in r²SCAN is typically 20 to 30% too narrow, by our tests."], "structure": {"cell": {"a": 6.431, "c": 8.409}, "sites": [["Fr", "3c", 0.5, 0, 0], ["Li", "3b", 0, 0, 0.5], ["N", "6i", 0.1414, 0.2828, 0], ["H", "12k", 0.0933, 0.397, 0.0504]], "relaxed_in": "r²SCAN", "starting_structure": "a guess, made by putting other elements into another crystal's structure, with its cell estimated from like compounds, by learned potentials and a fit to DFT's volumes"}, "values": {"mean_charges_e": {"Fr": 0.81, "Li": 0.89, "N": -1.38, "H": 0.26}, "mean_basin_volumes_Å3": {"Fr": 39.7, "Li": 3.3, "N": 19.0, "H": 4.9}}, "ground_state": {"method": "r²SCAN", "program": "our DFT code", "energy_above_hull_meV_per_atom": 0, "magnetic_order": "none"}, "run_times": {"this_property": ["Our DFT code, r²SCAN single point with Bader charges (24 atoms, 180 k-points): 21 s on 4 vCPUs (Intel Xeon)."]}}